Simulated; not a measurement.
{"series": "The size of Pb on a site of Zn in crystals with a gap, at the charge 0", "what_changes": "the host", "about": "These values are gathered from the members' own records, and the series may have further members that aren't given here. A pair of members is compared in the methods that have both. The methods disagree on it if two put it in opposite orders, each by more than any stated margin, and it's otherwise too close to tell if one is within that margin. Signs are counted likewise. A percentage is null where the mean size is within the margin. Agreement between methods doesn't show that they're right.", "quantities": [{"quantity": "the relaxation volume, in Å³", "methods_and_checks": ["Plane-wave PAW DFT, from supercells' stresses, with each method on its own lattice. Against measurements, and as a share of their mean size, HSE06 missed the volumes of 12 dopants in Si, Ge, GaAs and diamond by 20% on average, the pressure shifts of 16 levels in Si, Ge, GaAs and InP by 19%, and the traceless dipoles of 6 defects in Si and diamond by 26%, with every clear sign right. Most of those levels' shifts are largely the band's own. No other host was checked, and so no oxide or nitride."], "members": [{"member": "wurtzite ZnO", "HSE06": 13.9, "DD-r²SCAN": 13.4, "r²SCAN": 13.8}, {"member": "zinc-blende ZnS", "HSE06": 24.1, "DD-r²SCAN": 23.9, "r²SCAN": 24.1}, {"member": "zinc-blende ZnSe", "HSE06": 26.6, "DD-r²SCAN": 26.4, "r²SCAN": 26.6}], "agreement": {"margin": 0.7, "all methods": {"on_each_member's_sign": {"agree": 3, "disagree": 0}, "on_each_pair's_order": {"agree": 3, "disagree": 0}}, "DD-r²SCAN against HSE06": {"on_each_member's_sign": {"agree": 3, "disagree": 0}, "on_each_pair's_order": {"agree": 3, "disagree": 0}, "mean_difference": -0.3, "mean_absolute_difference_as_percent_of_the_mean_size": 1.4, "mean_absolute_difference_in_changes_between_members_as_percent_of_their_mean_size": 2.4}, "r²SCAN against HSE06": {"on_each_member's_sign": {"agree": 3, "disagree": 0}, "on_each_pair's_order": {"agree": 3, "disagree": 0}, "mean_difference": -0.0333, "mean_absolute_difference_as_percent_of_the_mean_size": 0.2, "mean_absolute_difference_in_changes_between_members_as_percent_of_their_mean_size": 0.8}}}]}